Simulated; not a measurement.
{"formula": "BaSrSiO4", "space_group": "P2_12_12_1", "property": "Raman spectrum", "method": {"name": "harmonic modes at Γ, from force constants, Born charges and Raman tensors by perturbation theory in r²SCAN, with Placzek's formula for a powder's areas at 532 nm and 300 K, off resonance", "program": "The DFT code, with our own scripts for the modes, their symmetries and their areas", "known_error": "In our tests on 40 insulators, half of 110 measured Raman lines were met within 1.4%, and nine in ten within 7%; the line of largest area was the one that is measured strongest in 8 of 10 crystals (whose spectra we took from memory), and no efficiency was set against a measured one."}, "notes": ["Strongest means of largest area. Widths aren't calculated, and a narrow line may stand taller.", "Only a few kinds of bond are examined in naming a mode's motion, so it may also stretch others.", "Stability away from Γ wasn't calculated.", "The remaining notes are on the crystal's structure and ground state.", "The gap in r²SCAN is typically 20 to 30% too narrow, by our tests."], "structure": {"cell": {"a": 5.754, "b": 7.335, "c": 9.818}, "sites": [["Ba", "4a", 0.0119, 0.0877, 0.4147], ["Sr", "4a", 0.0152, 0.2508, 0.8031], ["Si", "4a", 0.0152, 0.5261, 0.419], ["O", "4a", 0.0072, 0.4335, 0.5717], ["O", "4a", 0.0622, 0.7434, 0.4304], ["O", "4a", 0.228, 0.9759, 0.1593], ["O", "4a", 0.2345, 0.4371, 0.3357]], "relaxed_in": "r²SCAN", "starting_structure": "a guess, made by putting other elements into another crystal's structure, and relaxing or resizing it with learned potentials"}, "values": {"lines_allowed_by_symmetry": 81, "strongest_line_cm-1": 833, "strongest_line_percent_of_area": 30, "strongest_line_efficiency_1e-9_per_cm_per_sr": 37, "total_efficiency_1e-9_per_cm_per_sr": 120, "lines": [{"frequency_cm-1": 68, "symmetry": "A", "area_percent_of_strongest": 22, "kinetic_energy_and_motion": "Ba 54%, O 33%"}, {"frequency_cm-1": 74, "symmetry": "B1", "area_percent_of_strongest": "<1", "kinetic_energy_and_motion": "Ba 70%, O 15%"}, {"frequency_cm-1": 75, "symmetry": "A", "area_percent_of_strongest": 2, "kinetic_energy_and_motion": "Ba 64%, O 18%"}, {"frequency_cm-1": 84, "symmetry": "B1", "area_percent_of_strongest": 1, "kinetic_energy_and_motion": "Ba 65%, Sr 33%"}, {"frequency_cm-1": 84, "symmetry": "A", "area_percent_of_strongest": 15, "kinetic_energy_and_motion": "Ba 77%"}, {"frequency_cm-1": 85, "symmetry": "B3", "area_percent_of_strongest": 8, "kinetic_energy_and_motion": "Ba 78%"}, {"frequency_cm-1": 86, "symmetry": "B2", "area_percent_of_strongest": 6, "kinetic_energy_and_motion": "Ba 76%"}, {"frequency_cm-1": 99, "symmetry": "B2", "area_percent_of_strongest": 3, "kinetic_energy_and_motion": "Ba 85%"}, {"frequency_cm-1": 100, "symmetry": "B3", "area_percent_of_strongest": "<1", "kinetic_energy_and_motion": "Ba 74%, O 21%"}, {"frequency_cm-1": 107, "symmetry": "A", "area_percent_of_strongest": 13, "kinetic_energy_and_motion": "Ba 46%, Sr 37%, O 16%"}, {"frequency_cm-1": 111, "symmetry": "B1", "area_percent_of_strongest": "<1", "kinetic_energy_and_motion": "Ba 34%, Sr 32%, O 26%"}, {"frequency_cm-1": 117, "symmetry": "B2", "area_percent_of_strongest": "<1", "kinetic_energy_and_motion": "Sr 89%"}, {"frequency_cm-1": 119, "symmetry": "A", "area_percent_of_strongest": 1, "kinetic_energy_and_motion": "Sr 95%"}, {"frequency_cm-1": 121, "symmetry": "B3", "area_percent_of_strongest": "<1", "kinetic_energy_and_motion": "Ba 55%, Sr 25%, O 15%"}, {"frequency_cm-1": 122, "symmetry": "B1", "area_percent_of_strongest": "<1", "kinetic_energy_and_motion": "Ba 49%, Sr 23%, O 21%"}, {"frequency_cm-1": 124, "symmetry": "B2", "area_percent_of_strongest": 1, "kinetic_energy_and_motion": "Ba 41%, Sr 36%, O 22%"}, {"frequency_cm-1": 125, "symmetry": "A", "area_percent_of_strongest": 6, "kinetic_energy_and_motion": "O 40%, Sr 35%, Ba 23%"}, {"frequency_cm-1": 130, "symmetry": "B3", "area_percent_of_strongest": "<1", "kinetic_energy_and_motion": "O 61%, Ba 22%"}, {"frequency_cm-1": 134, "symmetry": "B2", "area_percent_of_strongest": "<1", "kinetic_energy_and_motion": "Sr 59%, O 34%"}, {"frequency_cm-1": 136, "symmetry": "B2", "area_percent_of_strongest": "<1", "kinetic_energy_and_motion": "O 47%, Sr 38%"}, {"frequency_cm-1": 136, "symmetry": "A", "area_percent_of_strongest": 2, "kinetic_energy_and_motion": "Sr 47%, O 30%"}, {"frequency_cm-1": 149, "symmetry": "B1", "area_percent_of_strongest": 5, "kinetic_energy_and_motion": "O 80%; turns SiO₄ groups"}, {"frequency_cm-1": 150, "symmetry": "A", "area_percent_of_strongest": 3, "kinetic_energy_and_motion": "O 57%, Sr 37%"}, {"frequency_cm-1": 150, "symmetry": "B3", "area_percent_of_strongest": 2, "kinetic_energy_and_motion": "Sr 48%, O 44%"}, {"frequency_cm-1": 160, "symmetry": "B3", "area_percent_of_strongest": 1, "kinetic_energy_and_motion": "O 46%, Sr 46%"}, {"frequency_cm-1": 161, "symmetry": "B2", "area_percent_of_strongest": 11, "kinetic_energy_and_motion": "O 79%"}, {"frequency_cm-1": 162, "symmetry": "A", "area_percent_of_strongest": 4, "kinetic_energy_and_motion": "O 71%"}, {"frequency_cm-1": 164, "symmetry": "B3", "area_percent_of_strongest": 3, "kinetic_energy_and_motion": "O 70%, Sr 27%; turns SiO₄ groups"}, {"frequency_cm-1": 173, "symmetry": "B1", "area_percent_of_strongest": "<1", "kinetic_energy_and_motion": "Sr 49%, O 41%"}, {"frequency_cm-1": 174, "symmetry": "B1", "area_percent_of_strongest": "<1", "kinetic_energy_and_motion": "O 77%; turns SiO₄ groups"}, {"frequency_cm-1": 178, "symmetry": "B3", "area_percent_of_strongest": "<1", "kinetic_energy_and_motion": "O 47%, Sr 44%"}, {"frequency_cm-1": 181, "symmetry": "B2", "area_percent_of_strongest": "<1", "kinetic_energy_and_motion": "O 64%, Sr 18%"}, {"frequency_cm-1": 183, "symmetry": "B1", "area_percent_of_strongest": "<1", "kinetic_energy_and_motion": "O 63%, Sr 29%"}, {"frequency_cm-1": 188, "symmetry": "B3", "area_percent_of_strongest": 4, "kinetic_energy_and_motion": "O 57%, Sr 34%"}, {"frequency_cm-1": 189, "symmetry": "B1", "area_percent_of_strongest": 2, "kinetic_energy_and_motion": "Sr 61%, O 24%"}, {"frequency_cm-1": 199, "symmetry": "B2", "area_percent_of_strongest": 2, "kinetic_energy_and_motion": "O 71%"}, {"frequency_cm-1": 201, "symmetry": "A", "area_percent_of_strongest": 7, "kinetic_energy_and_motion": "O 77%, Si 18%; shifts SiO₄ groups"}, {"frequency_cm-1": 206, "symmetry": "A", "area_percent_of_strongest": 6, "kinetic_energy_and_motion": "O 80%"}, {"frequency_cm-1": 208, "symmetry": "B2", "area_percent_of_strongest": 6, "kinetic_energy_and_motion": "O 87%; turns SiO₄ groups"}, {"frequency_cm-1": 209, "symmetry": "B1", "area_percent_of_strongest": "<1", "kinetic_energy_and_motion": "O 64%"}, {"frequency_cm-1": 216, "symmetry": "A", "area_percent_of_strongest": 3, "kinetic_energy_and_motion": "O 79%"}, {"frequency_cm-1": 219, "symmetry": "B1", "area_percent_of_strongest": 4, "kinetic_energy_and_motion": "O 88%; turns SiO₄ groups"}, {"frequency_cm-1": 227, "symmetry": "B3", "area_percent_of_strongest": 2, "kinetic_energy_and_motion": "O 57%, Si 26%; shifts SiO₄ groups"}, {"frequency_cm-1": 238, "symmetry": "B3", "area_percent_of_strongest": "<1", "kinetic_energy_and_motion": "O 70%, Si 26%; shifts SiO₄ groups"}, {"frequency_cm-1": 253, "symmetry": "B2", "area_percent_of_strongest": "<1", "kinetic_energy_and_motion": "O 62%, Si 34%; shifts SiO₄ groups"}, {"frequency_cm-1": 336, "symmetry": "A", "area_percent_of_strongest": 1, "kinetic_energy_and_motion": "O 99%; bends SiO₄ groups"}, {"frequency_cm-1": 343, "symmetry": "B3", "area_percent_of_strongest": "<1", "kinetic_energy_and_motion": "O 99%; bends SiO₄ groups"}, {"frequency_cm-1": 353, "symmetry": "B2", "area_percent_of_strongest": "<1", "kinetic_energy_and_motion": "O 100%; bends SiO₄ groups"}, {"frequency_cm-1": 359, "symmetry": "A", "area_percent_of_strongest": 5, "kinetic_energy_and_motion": "O 100%; bends SiO₄ groups"}, {"frequency_cm-1": 364, "symmetry": "B1", "area_percent_of_strongest": 2, "kinetic_energy_and_motion": "O 100%; bends SiO₄ groups"}, {"frequency_cm-1": 384, "symmetry": "B3", "area_percent_of_strongest": 2, "kinetic_energy_and_motion": "O 98%; bends SiO₄ groups"}, {"frequency_cm-1": 385, "symmetry": "B2", "area_percent_of_strongest": 2, "kinetic_energy_and_motion": "O 99%; bends SiO₄ groups"}, {"frequency_cm-1": 394, "symmetry": "B1", "area_percent_of_strongest": "<1", "kinetic_energy_and_motion": "O 99%; bends SiO₄ groups"}, {"frequency_cm-1": 476, "symmetry": "A", "area_percent_of_strongest": 2, "kinetic_energy_and_motion": "O 72%, Si 28%; bends SiO₄ groups"}, {"frequency_cm-1": 481, "symmetry": "B3", "area_percent_of_strongest": "<1", "kinetic_energy_and_motion": "O 71%, Si 29%; bends SiO₄ groups"}, {"frequency_cm-1": 486, "symmetry": "B1", "area_percent_of_strongest": 1, "kinetic_energy_and_motion": "O 72%, Si 27%; bends SiO₄ groups"}, {"frequency_cm-1": 487, "symmetry": "B2", "area_percent_of_strongest": 2, "kinetic_energy_and_motion": "O 72%, Si 28%; bends SiO₄ groups"}, {"frequency_cm-1": 495, "symmetry": "A", "area_percent_of_strongest": 2, "kinetic_energy_and_motion": "O 73%, Si 26%; bends SiO₄ groups"}, {"frequency_cm-1": 498, "symmetry": "B1", "area_percent_of_strongest": 3, "kinetic_energy_and_motion": "O 69%, Si 30%; bends SiO₄ groups"}, {"frequency_cm-1": 504, "symmetry": "B3", "area_percent_of_strongest": 4, "kinetic_energy_and_motion": "O 76%, Si 22%; bends SiO₄ groups"}, {"frequency_cm-1": 505, "symmetry": "B2", "area_percent_of_strongest": 2, "kinetic_energy_and_motion": "O 75%, Si 25%; bends SiO₄ groups"}, {"frequency_cm-1": 516, "symmetry": "B2", "area_percent_of_strongest": "<1", "kinetic_energy_and_motion": "O 77%, Si 22%; bends SiO₄ groups"}, {"frequency_cm-1": 518, "symmetry": "B1", "area_percent_of_strongest": "<1", "kinetic_energy_and_motion": "O 73%, Si 26%; bends SiO₄ groups"}, {"frequency_cm-1": 523, "symmetry": "A", "area_percent_of_strongest": 4, "kinetic_energy_and_motion": "O 73%, Si 25%; bends SiO₄ groups"}, {"frequency_cm-1": 533, "symmetry": "B3", "area_percent_of_strongest": "<1", "kinetic_energy_and_motion": "O 78%, Si 20%; bends SiO₄ groups"}, {"frequency_cm-1": 827, "symmetry": "B2", "area_percent_of_strongest": "<1", "kinetic_energy_and_motion": "O 97%; stretches Si–O symmetrically"}, {"frequency_cm-1": 831, "symmetry": "B1", "area_percent_of_strongest": "<1", "kinetic_energy_and_motion": "O 96%; stretches Si–O symmetrically"}, {"frequency_cm-1": 833, "symmetry": "B3", "area_percent_of_strongest": "<1", "kinetic_energy_and_motion": "O 96%; stretches Si–O symmetrically"}, {"frequency_cm-1": 833, "symmetry": "A", "area_percent_of_strongest": 100, "kinetic_energy_and_motion": "O 96%; stretches Si–O symmetrically"}, {"frequency_cm-1": 867, "symmetry": "A", "area_percent_of_strongest": 7, "kinetic_energy_and_motion": "O 56%, Si 44%; stretches Si–O antisymmetrically"}, {"frequency_cm-1": 875, "symmetry": "B1", "area_percent_of_strongest": "<1", "kinetic_energy_and_motion": "O 55%, Si 45%; stretches Si–O antisymmetrically"}, {"frequency_cm-1": 882, "symmetry": "B2", "area_percent_of_strongest": "<1", "kinetic_energy_and_motion": "O 56%, Si 44%; stretches Si–O antisymmetrically"}, {"frequency_cm-1": 885, "symmetry": "B3", "area_percent_of_strongest": "<1", "kinetic_energy_and_motion": "O 55%, Si 45%; stretches Si–O antisymmetrically"}, {"frequency_cm-1": 885, "symmetry": "A", "area_percent_of_strongest": 1, "kinetic_energy_and_motion": "O 56%, Si 44%; stretches Si–O antisymmetrically"}, {"frequency_cm-1": 887, "symmetry": "B1", "area_percent_of_strongest": 1, "kinetic_energy_and_motion": "O 57%, Si 43%; stretches Si–O antisymmetrically"}, {"frequency_cm-1": 890, "symmetry": "B3", "area_percent_of_strongest": 1, "kinetic_energy_and_motion": "O 58%, Si 42%; stretches Si–O antisymmetrically"}, {"frequency_cm-1": 931, "symmetry": "B2", "area_percent_of_strongest": "<1", "kinetic_energy_and_motion": "O 58%, Si 42%; stretches Si–O antisymmetrically"}, {"frequency_cm-1": 936, "symmetry": "A", "area_percent_of_strongest": 31, "kinetic_energy_and_motion": "O 54%, Si 45%; stretches Si–O antisymmetrically"}, {"frequency_cm-1": 942, "symmetry": "B2", "area_percent_of_strongest": "<1", "kinetic_energy_and_motion": "O 57%, Si 43%; stretches Si–O antisymmetrically"}, {"frequency_cm-1": 947, "symmetry": "B1", "area_percent_of_strongest": "<1", "kinetic_energy_and_motion": "O 58%, Si 42%; stretches Si–O antisymmetrically"}, {"frequency_cm-1": 950, "symmetry": "B3", "area_percent_of_strongest": "<1", "kinetic_energy_and_motion": "O 54%, Si 46%; stretches Si–O antisymmetrically"}], "optical_modes_by_where_symmetry_allows_them": {"Raman": "21A", "Raman and infrared": "20B1 + 20B2 + 20B3"}, "mean_electronic_permittivity": 3.24}, "ground_state": {"method": "r²SCAN", "program": "dft", "energy_above_hull_meV_per_atom": 0, "magnetic_order": "none"}, "notes_on_the_results": {"notes": ["In the vibration at 833 cm⁻¹, with the largest move of an atom taken as 0.1 Å, the first-order changes of length include +0.05 to +0.12 Å for Si–O (1.62 to 1.65 Å long, and changing most at 1.65), −0.10 to −0.01 Å for Sr–O (2.52 to 2.73 Å long, and changing most at 2.64) and −0.07 to +0.01 Å for Ba–O (2.55 to 3.05 Å long, and changing most at 2.55).", "For the three strongest lines, the sites with at least 15% of the kinetic energy are: O1 (40%), O3 (23%) and O2 (20%) in the A line at 833 cm⁻¹; Si (45%) and O2 (45%) in the A line at 936 cm⁻¹; Ba (54%) and O2 (16%) in the A line at 68 cm⁻¹. An element's sites are numbered in the structure's order.", "Polar modes are given at their transverse frequencies, with only the Raman area that is scattered within about 15 cm⁻¹ of those. Their longitudinal and oblique waves scatter at other frequencies, up to 1005 cm⁻¹, and are left out of the lines, the total and the shares."]}, "run_times": {"this_property": ["r²SCAN DFPT Γ-point phonons, permittivity and Born charges with their ground state (28 atoms, 24 k-points, further k-points of its own for the field's response): 99 s on 16 vCPUs (Intel Xeon).", "r²SCAN DFPT Raman tensors and χ⁽²⁾ with their ground state (28 atoms, 18 k-points, 36-point k-mesh for the density and further k-points of its own for the field's response): 78 s on 16 vCPUs (AMD EPYC).", "Together these used 47 vCPU-minutes."]}}